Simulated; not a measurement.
{"series": "The 180° wall on (010), with the tetragonal pattern reversed and the polar layers in register, which is locally Pbca, moving so that each oxygen stays within its own tetrahedron of cations, in HfO₂, on its own relaxed lattice, with a defect at (0, 0, 0) and (0.25, −0.25, −0.25) of the non-polar parent's cell, in a supercell of 168 sites", "what_changes": "the defect", "about": "These values are gathered from the members' own records, and the series may have further members that aren't given here. A pair of members is compared in the methods that have both. The methods disagree on it if two put it in opposite orders, each by more than any stated margin, and it's otherwise too close to tell if one is within that margin. Signs are counted likewise. A percentage is null where the mean size is within the margin. Agreement between methods doesn't show that they're right.", "quantities": [{"quantity": "the defect's binding energy to the wall, in eV", "methods_and_checks": ["Plane-wave PAW DFT at 0 K in the DFT code. The structures are r²SCAN+rVV10's, and the other methods are single points on those, scaled to their own lattices. No measured binding energy was found. In cells of 1.5 to 2.25 times the area, those of 54 cases in wurtzites changed on average by 7% of their mean size (one more took another form), three in PbTiO₃ by 27% and nine in HfO₂ by 23%."], "members": [{"member": "Al in place of Hf paired with a vacancy of O, with a charge of +1", "r²SCAN+rVV10": -0.02, "r²SCAN": -0.023, "PBEsol": -0.016, "LDA": -0.012, "HSE06": -0.024}, {"member": "Y in place of Hf paired with a vacancy of O, with a charge of +1", "r²SCAN+rVV10": 0.004, "r²SCAN": 0.005, "PBEsol": 0.005, "LDA": 0.004, "HSE06": 0.004}], "agreement": {"margin": 0.02, "all methods": {"on_each_member's_sign": {"agree": 0, "disagree": 0, "too_close_to_tell": 2}, "on_each_pair's_order": {"agree": 0, "disagree": 0, "too_close_to_tell": 1}}, "r²SCAN against r²SCAN+rVV10": {"on_each_member's_sign": {"agree": 0, "disagree": 0, "too_close_to_tell": 2}, "on_each_pair's_order": {"agree": 1, "disagree": 0}, "mean_difference": -0.001, "mean_absolute_difference_as_percent_of_the_mean_size": null, "mean_absolute_difference_in_changes_between_members_as_percent_of_their_mean_size": 16.7}, "PBEsol against r²SCAN+rVV10": {"on_each_member's_sign": {"agree": 0, "disagree": 0, "too_close_to_tell": 2}, "on_each_pair's_order": {"agree": 1, "disagree": 0}, "mean_difference": 0.0025, "mean_absolute_difference_as_percent_of_the_mean_size": null, "mean_absolute_difference_in_changes_between_members_as_percent_of_their_mean_size": 12.5}, "LDA against r²SCAN+rVV10": {"on_each_member's_sign": {"agree": 0, "disagree": 0, "too_close_to_tell": 2}, "on_each_pair's_order": {"agree": 0, "disagree": 0, "too_close_to_tell": 1}, "mean_difference": 0.004, "mean_absolute_difference_as_percent_of_the_mean_size": null, "mean_absolute_difference_in_changes_between_members_as_percent_of_their_mean_size": 33.3}, "HSE06 against r²SCAN+rVV10": {"on_each_member's_sign": {"agree": 0, "disagree": 0, "too_close_to_tell": 2}, "on_each_pair's_order": {"agree": 1, "disagree": 0}, "mean_difference": -0.002, "mean_absolute_difference_as_percent_of_the_mean_size": null, "mean_absolute_difference_in_changes_between_members_as_percent_of_their_mean_size": 16.7}}}, {"quantity": "the barrier of the step through the defect, as the mean of its two directions, less the clean wall's, in eV", "methods_and_checks": ["Plane-wave PAW DFT at 0 K in the DFT code. The structures are r²SCAN+rVV10's, and the other methods are single points on those, scaled to their own lattices. These barriers are for a periodic cell, and none has been checked against a measurement. In AlN eight defects' effects on one changed by 100% of their mean size, on average, in a cell of twice the area."], "members": [{"member": "Al in place of Hf paired with a vacancy of O, with a charge of +1", "note": "Switching carries one part of the defect along, and a wall that leaves it behind wasn't calculated.", "r²SCAN+rVV10": -1.069, "r²SCAN": -1.043, "PBEsol": -0.938, "LDA": -0.96, "HSE06": -1.022}, {"member": "Y in place of Hf paired with a vacancy of O, with a charge of +1", "note": "Switching carries one part of the defect along, and a wall that leaves it behind wasn't calculated.", "r²SCAN+rVV10": -1.508, "r²SCAN": -1.443, "PBEsol": -1.363, "LDA": -1.422, "HSE06": -1.38}], "agreement": {"margin": 0.02, "all methods": {"on_each_member's_sign": {"agree": 2, "disagree": 0}, "on_each_pair's_order": {"agree": 1, "disagree": 0}}, "r²SCAN against r²SCAN+rVV10": {"on_each_member's_sign": {"agree": 2, "disagree": 0}, "on_each_pair's_order": {"agree": 1, "disagree": 0}, "mean_difference": 0.0455, "mean_absolute_difference_as_percent_of_the_mean_size": 3.5, "mean_absolute_difference_in_changes_between_members_as_percent_of_their_mean_size": 8.9}, "PBEsol against r²SCAN+rVV10": {"on_each_member's_sign": {"agree": 2, "disagree": 0}, "on_each_pair's_order": {"agree": 1, "disagree": 0}, "mean_difference": 0.138, "mean_absolute_difference_as_percent_of_the_mean_size": 10.7, "mean_absolute_difference_in_changes_between_members_as_percent_of_their_mean_size": 3.2}, "LDA against r²SCAN+rVV10": {"on_each_member's_sign": {"agree": 2, "disagree": 0}, "on_each_pair's_order": {"agree": 1, "disagree": 0}, "mean_difference": 0.0975, "mean_absolute_difference_as_percent_of_the_mean_size": 7.6, "mean_absolute_difference_in_changes_between_members_as_percent_of_their_mean_size": 5.2}, "HSE06 against r²SCAN+rVV10": {"on_each_member's_sign": {"agree": 2, "disagree": 0}, "on_each_pair's_order": {"agree": 1, "disagree": 0}, "mean_difference": 0.0875, "mean_absolute_difference_as_percent_of_the_mean_size": 6.8, "mean_absolute_difference_in_changes_between_members_as_percent_of_their_mean_size": 18.5}}}, {"quantity": "the highest climb to pass the defect, in the harder direction, less the clean wall's barrier, in eV", "methods_and_checks": ["Plane-wave PAW DFT at 0 K in the DFT code. The structures are r²SCAN+rVV10's, and the other methods are single points on those, scaled to their own lattices. These barriers are for a periodic cell, and none has been checked against a measurement. In AlN eight defects' effects on one changed by 100% of their mean size, on average, in a cell of twice the area."], "members": [{"member": "Al in place of Hf paired with a vacancy of O, with a charge of +1", "note": "Switching carries one part of the defect along, and a wall that leaves it behind wasn't calculated.", "r²SCAN+rVV10": 0.33, "r²SCAN": 0.343, "PBEsol": 0.272, "LDA": 0.274, "HSE06": 0.346}, {"member": "Y in place of Hf paired with a vacancy of O, with a charge of +1", "note": "Switching carries one part of the defect along, and a wall that leaves it behind wasn't calculated.", "r²SCAN+rVV10": 0.241, "r²SCAN": 0.24, "PBEsol": 0.201, "LDA": 0.209, "HSE06": 0.249}], "agreement": {"margin": 0.02, "all methods": {"on_each_member's_sign": {"agree": 2, "disagree": 0}, "on_each_pair's_order": {"agree": 1, "disagree": 0}}, "r²SCAN against r²SCAN+rVV10": {"on_each_member's_sign": {"agree": 2, "disagree": 0}, "on_each_pair's_order": {"agree": 1, "disagree": 0}, "mean_difference": 0.006, "mean_absolute_difference_as_percent_of_the_mean_size": 2.5, "mean_absolute_difference_in_changes_between_members_as_percent_of_their_mean_size": 15.7}, "PBEsol against r²SCAN+rVV10": {"on_each_member's_sign": {"agree": 2, "disagree": 0}, "on_each_pair's_order": {"agree": 1, "disagree": 0}, "mean_difference": -0.049, "mean_absolute_difference_as_percent_of_the_mean_size": 17.2, "mean_absolute_difference_in_changes_between_members_as_percent_of_their_mean_size": 20.2}, "LDA against r²SCAN+rVV10": {"on_each_member's_sign": {"agree": 2, "disagree": 0}, "on_each_pair's_order": {"agree": 1, "disagree": 0}, "mean_difference": -0.044, "mean_absolute_difference_as_percent_of_the_mean_size": 15.4, "mean_absolute_difference_in_changes_between_members_as_percent_of_their_mean_size": 27.0}, "HSE06 against r²SCAN+rVV10": {"on_each_member's_sign": {"agree": 2, "disagree": 0}, "on_each_pair's_order": {"agree": 1, "disagree": 0}, "mean_difference": 0.012, "mean_absolute_difference_as_percent_of_the_mean_size": 4.2, "mean_absolute_difference_in_changes_between_members_as_percent_of_their_mean_size": 9.0}}}]}